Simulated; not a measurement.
{"reaction": "VOCl3 + Si2Cl6 → VO(SiCl3)Cl2 + SiCl4", "what": "Silylation in the gas: Cl on V changes places with SiCl3 on the Si of Si2Cl6.", "about": "One reaction of two uncharged molecules in the gas. The first is a precursor for atomic layer or chemical vapour deposition, a fragment of one or the product of its earlier exchanges, and the other a co-reactant, etchant, by-product or radical that it may meet. Such reactions run where doses overlap, and are only analogues of those on a surface. The reaction was listed by rule, so the same pair may react faster in another way, and its molecules may never have been made. Each is taken as a monomer, though some, such as BH3 and many of Al's, dimerise. Formulas show which atoms are joined, and no multiple bonds.", "method": {"program": "PySCF 2.15.1, in Gaussian basis sets with density fitting. Elements beyond Kr have scalar-relativistic core potentials, and lighter ones no relativity.", "search": "The learned potential OrbMol-v2 searched each molecule's shapes, conformers and spins. It sought the path from random guesses with the bonds half made, and by drawing the free molecules together, and followed each saddle down on both sides. Isomers of one complex are taken to interconvert freely.", "structures": "The lowest few forms of each molecule and the lowest path's saddles were relaxed in ωB97X-D3(BJ), in def2-TZVP with def2-SVP on C and H. So were that path's intermediates, and the reactants' complex and the deepest one where the potential binds them by over 34 kJ/mol, in one whole spin. That functional also gave the harmonic vibrations (by finite differences), the dipoles, the Mayer bond orders and the Hirshfeld charges, whose free atoms are spherical, spin-restricted Hartree–Fock ones.", "energies": "Single points on those structures in def2-TZVPD, with no counterpoise correction. ωB97M-V is the main method, and each molecule has the spin that is lowest in it. Open shells are unrestricted, and so is a singlet saddle, pair's complex or molecule with a partly filled d shell, where ωB97X-D3(BJ) finds that lower. Those states were tested for stability only in that functional, from which the others start. The d⁰ molecules of Cr, Ru and Os were tested too, unless a doubt says otherwise, but are taken as open shells only where all four functionals prefer that by 8 kJ/mol or more, since exact exchange favours it. Other singlet molecules are restricted and untested. r²SCAN has no exact exchange, and usually puts barriers too low. Spin–orbit coupling is left out, but for the levels of free O, OH and halogen atoms, which are from separate first-order PBE0 runs in our DFT code.", "CCSD(T)": "On restricted Hartree–Fock orbitals with a frozen core, in def2-TZVPP, plus MP2's change on going to def2-QZVPP. It isn't extrapolated to a complete basis. Transition metals' outer s and p shells, and the d shells of Ga to Br and In to I, are correlated in these valence bases with no counterpoise correction, which overbinds their saddles and complexes (by up to 26 kJ/mol, or 39%, in a few tests in MP2).", "thermal_terms": "Ideal gases at 1 bar, of rigid rotors with unscaled harmonic vibrations, each in one conformer. The entropy of modes under about 100 cm⁻¹ is damped by Grimme's formula. All the methods share these terms.", "rates": "Transition-state theory from the free reactants over each saddle, with Eckart's tunnelling. That is in series with their meeting, as hard spheres 5 Å across, and with the products' parting, by detailed balance with such a meeting (or for a single product, with its falling apart at kT/h). They're forward rates, in the limit of high pressure, with any complex in a steady state. An error of 10 kJ/mol changes one eightfold at 300 °C. The shared entropies' error can be tenfold too, and isn't in the spread."}, "known_errors": ["Against measurements on small molecules, ωB97M-V missed three of our five marks. Its reaction enthalpies are off by 7 kJ/mol on average (8%) in 27 cases with no transition metal, which passed, and by 20 (24%) in 14 with one, which missed. Its 16 rates of abstraction are off threefold on average, which passed. Its 12 other rates are off twentyfold, and their changes between like cases by 106%, which missed. The worst are its only two of transition metals: Ti(NMe2)4 with NH3 is ten million times too slow, for no known reason, and Fe(CO)4 with H2, which changes spin, 20,000 times too fast. Its 20 activation energies are off by 7 kJ/mol (42%), which missed. In that order CCSD(T), which lacks that Ti case, is off by 6%, 16%, elevenfold, eightfold and 21%. Four more cases have no calculated rate. Nearly all the rates are of silanes and germanes, and none is of Mo, W, Ru, Rh or Ir, nor of an exchange between centres, a silylation, an addition to an oxo or a transfer of O.", "In 47 random cases with a rate, most of them small, a separate search from other random starts gave one over ten times higher in 1 (2%), by 300,000 times, and over ten times lower in 2.", "DFT refines only the potential's lowest saddle for a stage, unless that fails. "], "molecules": {"VOCl3": {"spin": "singlet", "reacting_bonds": ["V–Cl 2.12 Å, order 1.12"], "charges_e": ["V +0.45"], "dipole_D": 0.34, "symmetry_number": 3}, "Si2Cl6": {"spin": "singlet", "reacting_bonds": ["Si–Si 2.31 Å, order 0.90"], "charges_e": ["Si +0.24"], "dipole_D": 0.0, "symmetry_number": 6}, "VO(SiCl3)Cl2": {"spin": "singlet", "reacting_bonds": ["V–Si 2.43 Å, order 0.88"], "charges_e": ["V +0.37"], "dipole_D": 0.68, "symmetry_number": 1}, "SiCl4": {"spin": "singlet", "reacting_bonds": ["Si–Cl 2.02 Å, order 1.25"], "charges_e": ["Si +0.34"], "dipole_D": 0.01, "symmetry_number": 12}}, "reaction_enthalpy_at_298_K_kJ_mol": {"ωB97M-V": -3.0, "PW6B95-D3(BJ)": 14.5, "PBE0-D3(BJ)": 21.9, "r²SCAN-D4": 36.0, "CCSD(T)": 9.6, "range": "39.0 kJ/mol, 229% of their mean size", "signs": "differ"}, "of_which_zero_point_kJ_mol": -0.8, "reaction_entropy_at_298_K_J_mol_K": 5.1, "ωB97M-V_reaction_free_energy_at_1_bar_kJ_mol": {"100 °C": -4.8, "200 °C": -5.1, "300 °C": -5.4, "400 °C": -5.6}, "paths": [{"whole_spin": "singlet", "tries": 240, "path": "The lowest found. A lower one may exist.", "stages": [{"saddle_between": "the reactants' complex and the products' complex, by descents in DFT", "imaginary_mode_cm-1": "108i", "enthalpy_over_the_free_reactants_at_298_K_kJ_mol": {"ωB97M-V": 219.9, "PW6B95-D3(BJ)": 193.5, "PBE0-D3(BJ)": 214.6, "r²SCAN-D4": 226.8, "range": "33.3 kJ/mol, 16% of their mean size", "signs": "agree"}, "of_which_zero_point_kJ_mol": 2.2, "entropy_at_298_K_J_mol_K": -195.9, "parting": ["V–Cl 2.42 Å, order 0.62", "Si–Si 2.73 Å, order 0.38"], "forming": ["V–Si 2.77 Å, order 0.45", "Si–Cl 2.32 Å, order 0.65"], "other_bonds_between_the_two": ["V–Si 2.76 Å, order 0.33", "V–Cl 2.83 Å, order 0.18"], "charge_on_the_first_reactants_atoms_e": -0.13, "structure_Å": "V 0.00 0.00 0.00; Cl -0.89 0.27 1.95; Cl 2.10 0.40 0.18; Cl -2.06 0.69 -1.06; O -0.01 -1.52 -0.23; Cl -1.00 -2.20 -2.78; Si 0.21 -0.57 -2.70; Cl -0.39 0.40 -4.40; Cl 2.13 -1.14 -2.90; Si -0.31 1.98 -1.89; Cl 1.53 2.37 -2.72; Cl -1.57 3.15 -2.97; Cl -0.07 2.83 -0.04"}]}], "rates": {"°C": [100, 200, 300, 400], "log10_rate_constant_cm3_per_molecule_and_s": {"ωB97M-V": [-47.4, -40.7, -36.3, -33.2], "PW6B95-D3(BJ)": [-43.7, -37.8, -33.9, -31.1], "PBE0-D3(BJ)": [-46.7, -40.1, -35.8, -32.8], "r²SCAN-D4": [-48.4, -41.5, -36.9, -33.7], "range": [4.7, 3.7, 3.0, 2.6]}, "ωB97M-V_log10_chance_per_collision": [-37.8, -31.1, -26.7, -23.6], "ωB97M-V_limited_at_300_°C_by": "a saddle", "ωB97M-V_tunnelling_factor_at_the_highest_saddle": [1.0, 1.0, 1.0, 1.0]}, "doubts": ["Some of these results are doubtful; see the notes after them."], "notes_on_the_results": {"doubts": ["In ωB97X-D3(BJ) VO(SiCl3)Cl2 has a singlet form at least 100 kJ/mol lower, in which a new Si–O bond has formed, so it may not last."]}, "run_times": ["search over shapes, conformers and spins, with the learned potential OrbMol-v2, 4 runs (5 to 8 atoms): 10 to 23 s each on 4 vCPUs (AMD EPYC, Intel Xeon).", "ωB97X-D3(BJ) relaxations and vibrations, and single points in four functionals, in PySCF, 3 runs (5 to 8 atoms): 105 to 576 s each on 8 vCPUs (AMD EPYC).", "ωB97X-D3(BJ) relaxations and vibrations, and single points in four functionals, in PySCF (8 atoms): 585 s on 16 vCPUs (AMD EPYC).", "search for a reaction's path, with the learned potential OrbMol-v2, 2 runs (13 atoms): 421 to 687 s each on 16 vCPUs (AMD EPYC).", "ωB97X-D3(BJ) saddle search and vibrations, and single points in four functionals, in PySCF (13 atoms): 7,720 s on 32 vCPUs (AMD EPYC).", "CCSD(T) in a triple-zeta basis, and MP2 in that and a quadruple-zeta one, in PySCF, 2 runs (5 atoms): 164 to 396 s each on 8 vCPUs (AMD EPYC).", "CCSD(T) in a triple-zeta basis, and MP2 in that and a quadruple-zeta one, in PySCF, 2 runs (8 atoms): 1,452 to 2,493 s each on 16 vCPUs (AMD EPYC)."]}